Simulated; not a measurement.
{"material": "P6₃/mmc Cr₂AlC(0001) on P-3m1 CaMg₂Sb₂(0001)", "family": "metals on semiconductors and insulators", "design": {"substrate": "CaMg2Sb2", "film": "Cr2AlC", "fit": 1}, "method": "One abrupt interface between two stoichiometric slabs in vacuum, at 0 K, with the film strained to the substrate. Indices are on the axes of each space group's standard setting. Each crystal was relaxed beforehand in r²SCAN+rVV10 in VASP. The learned potential PET-MAD ranked its faces and endings, and with D3 chose the arrangement, and but for magnetic metals and some other magnets set the film's thinning and inner displacements and each slab's far face, which DFT holds as they are. r²SCAN+rVV10 in our DFT code (PAW, 480 eV, dipole correction) relaxed up to 6 Å on each side of the interface, and the same atoms of each slab alone, for up to three pairs of endings. The values are those of the pair with the highest work of separation less the cost of its two cuts, which is the potential's less what the bare slabs gain in DFT. Band edges are those of the unstrained bulk crystals in HSE06, plus any spin–orbit shift from r²SCAN in VASP, lined up by the atoms' potentials in each slab's middle, and followed to the interface along any field there.", "check_against_measurements": {"summary": "The barriers were compared with published measurements on 249 pairs, whatever face was measured and with a pair's two barriers related by its measured gap, and were 0.45 eV off for electrons and 0.53 for holes (root mean square), with the largest misses on wide gaps. Their differences between two substrates under one metal beat predicting none, though for electrons only narrowly without the gaps of over 5 eV, but those between two metals on one substrate didn't: they were 0.44 eV off against 0.38, though 70% of those measured at 0.2 eV or more had the right sign. The works were compared with those of 62 pairs, mostly from liquid drops on ceramics or glass and then raised by 28% (the median by which the solid metals' calculated surface energies exceed their liquids' measured surface tensions), and were 0.76 J/m² too high on average, most of all on nitrides, SiC and diamond, and their differences were worse than predicting none (1.04 against 0.54 J/m²). The dipole is unchecked. Where two metals' barriers were calculated to differ by 0.65 eV or more, the measured difference was typically a third of that, so a ranking of metals is the calculation's, and may not hold in real contacts. The 25 electron barriers that were calculated at 0.6 eV or less, with 1.5 eV or more for holes, were 0.5 eV too low on average. About a fifth of the library was added after this comparison: most of its magnets, ordered alloys and semimetals, every crystal of over 24 atoms, and those with Pr, Nd or a noble gas. Eleven electron barriers with those metals, seven of them Cr's, were then 0.77 eV off, or 0.43 without Cr on BN, which was 2.2 eV too low. Three more were stopped unfinished.", "properties": {"electron barrier": {"bar": "missed, with an error in a change of substrate of 0.63 eV, against a bar of 0.40 and 1.31 for predicting no change", "least_change_taken_as_resolved": "0.65 eV"}, "hole barrier": {"bar": "missed, with an error in a change of substrate of 0.80 eV, against a bar of 0.40 and 1.71 for predicting no change", "least_change_taken_as_resolved": "0.8 eV"}}, "failed": {"a barrier's change between two metals on one substrate": "an error of 0.44 eV, against a bar of 0.40 and 0.38 for predicting no change", "work of separation": "an error in a change of 1.04 J/m², against a bar of 0.45 and 0.54 for predicting no change"}}, "known_limit": "Against measurements of liquid metals on crystals with a gap, this method's works of separation did worse than predicting no change. They are those of ideal, clean faces, and can be many times the measured ones, above all on diamond, SiC and nitrides.", "warnings": ["Cr₂AlC is taken to have no magnetic order, and so has no spin here, whether or not r²SCAN would give it a moment.", "Nothing tests how far the two crystals would react in time, or whether this interface could be grown. Other faces, endings or oxygen contents can give very different values."], "caution": "Some of these results are doubtful; see the notes after them.", "substrate": {"formula": "CaMg2Sb2", "space_group": "P-3m1", "lattice_lengths_A": [4.652, 4.652, 7.538], "face": "(0001)", "cells_in_the_ending": 1, "outer_planes_before_relaxing": "Mg, Sb at 0.9 Å, Ca at 2.8 Å", "on_the_relaxed_bare_face": "each element's outermost atom lies at a depth of 0.0 Å for Mg, 0.6 Å for Sb and 2.6 Å for Ca", "hse06_gap_eV": 1.17, "r2scan_rvv10_gap_without_spin_orbit_coupling_eV": 1.15, "spin_orbit_coupling_included": true, "bare_ionisation_energy_eV": 3.88, "bare_electron_affinity_eV": 2.7}, "film": {"formula": "Cr2AlC", "space_group": "P6_3/mmc", "lattice_lengths_A": [2.824, 2.824, 12.603], "face": "(0001)", "cells_in_the_ending": 1, "outer_planes_before_relaxing": "Cr, C at 1.1 Å, Cr at 2.1 Å", "on_the_relaxed_bare_face": "each element's outermost atom lies at a depth of 0.0 Å for Cr, 1.0 Å for C and 4.2 Å for Al", "note": "The lattice lengths are the unstrained crystal's, and the bare levels the strained film's.", "bare_work_function_eV": 4.72}, "fit": "19 cells of Cr₂AlC(0001) on 7 of CaMg₂Sb₂(0001), with [8-1-70] along [5-4-10], in 131.2 Å² and 257 atoms; the film is strained by +0.0% and +0.0% in the plane and −0.2% along its normal", "values": {"electron_barrier_eV": 0.13, "hole_barrier_eV": 1.04, "work_of_separation_J_per_m2": 2.23, "shortest_distance_across_A": 2.62, "interface_dipole_eV": 1.89}, "standard_errors": {}, "definitions": {"electron_barrier_eV": "The substrate's conduction edge less the Fermi level.", "hole_barrier_eV": "The Fermi level less the substrate's valence edge.", "work_of_separation_J_per_m2": "The energy to part the interface into two relaxed slabs, with the film still strained.", "shortest_distance_across_A": "The shortest distance between an atom of the substrate and one of the film.", "interface_dipole_eV": "How far joining raises the film's levels against the substrate's, from where a common vacuum level puts them."}, "search": ["the learned potential PET-MAD, with D3's dispersion, relaxed 32 placings of 2 pairs of endings, and has a work of separation of 2.17 J/m² for this one", "CaMg₂Sb₂ ends, before relaxing and in one cell of its face, in Mg, Sb at 0.9 Å, Ca at 2.8 Å", "Cr₂AlC ends, before relaxing and in one cell of its face, in Cr, C at 1.1 Å, Cr at 2.1 Å"], "other_endings": ["in the same DFT with Cr₂AlC ending in Al, Cr at 2.1 Å, which ranks 1.26 J/m² behind: electron barrier 0.73 eV, hole barrier 0.44 eV, dipole +1.06 eV and work of separation 0.90 J/m², with a bare work function of 4.49 eV for Cr₂AlC and Al–Mg nearest across (its joined cell's furthest atom, of Sb, moved 0.52 Å)"], "bonding": "shortest distance across 2.62 Å (Cr–Mg, the film's atom first); contacts within 1.17 times their covalent radii and 0.7 Å of both atoms' shortest: Cr–Mg 16.0 per nm² at 2.62–2.83 Å, Cr–Sb 13.7 per nm² at 2.74–2.91 Å", "structure": {"cell_A": [[-2.326, 12.086, 0.0], [-9.304, -8.057, 0.0], [0.0, 0.0, 46.08]], "symbols": "Mg Sb Ca Sb Mg Mg Sb Ca Sb Mg Mg Sb Ca Sb Mg Mg Sb Ca Sb Mg Mg Sb Ca Sb Mg Mg Sb Ca Sb Mg Mg Sb Ca Sb Mg Mg Sb Ca Sb Mg Mg Sb Ca Sb Mg Mg Sb Ca Sb Mg Mg Sb Ca Sb Mg Mg Sb Ca Sb Mg Mg Sb Ca Sb Mg Mg Sb Ca Sb Mg Mg Sb Ca Sb Mg Mg Sb Ca Sb Mg Mg Sb Ca Sb Mg Mg Sb Ca Sb Mg Mg Sb Ca Sb Mg Mg Sb Ca Sb Mg Mg Sb Ca Sb Mg Al Cr C Cr Al Cr C Cr Al Cr C Cr Al Cr C Cr Al Cr C Cr Al Cr C Cr Al Cr C Cr Al Cr C Cr Al Cr C Cr Al Cr C Cr Al Cr C Cr Al Cr C Cr Al Cr C Cr Al Cr C Cr Al Cr C Cr Al Cr C Cr Al Cr C Cr Al Cr C Cr Al Cr C Cr Al Cr C Cr Al Cr C Cr Al Cr C Cr Al Cr C Cr Al Cr C Cr Al Cr C Cr Al Cr C Cr Al Cr C Cr Al Cr C Cr Al Cr C Cr Al Cr C Cr Al Cr C Cr Al Cr C Cr Al Cr C Cr Al Cr C Cr Al Cr C Cr Al Cr C Cr Al Cr C Cr Al Cr C Cr", "substrate_atoms": 105, "positions_from_the_learned_potential_A": [[-4.65, -2.68, 6.61], [-6.98, -1.34, 7.2], [-6.97, -4.03, 9.16], [-4.65, -2.69, 10.99], [-6.98, -1.34, 11.91], [-4.65, -2.69, 13.89], [-6.98, -1.34, 14.82], [-6.98, -4.03, 16.67], [-4.65, -2.69, 18.52], [-6.98, -1.34, 19.45], [-4.65, -2.69, 21.43], [-6.97, -1.38, 22.3], [-6.99, -3.85, 24.12], [-4.44, -2.29, 26.46], [-6.69, -0.48, 26.66], [-6.98, 1.35, 6.61], [-9.3, 2.69, 7.2], [-9.3, 0.0, 9.16], [-6.98, 1.34, 10.99], [-9.3, 2.69, 11.91], [-6.98, 1.34, 13.89], [-9.3, 2.69, 14.82], [-9.3, -0.0, 16.67], [-6.98, 1.34, 18.52], [-9.3, 2.69, 19.45], [-6.98, 1.34, 21.43], [-9.34, 2.69, 22.3], [-9.43, -0.27, 24.15], [-6.98, 1.34, 24.7], [-8.72, 2.0, 26.66], [-2.33, 1.35, 6.61], [-4.65, 2.69, 7.2], [-4.65, 0.0, 9.16], [-2.33, 1.34, 10.99], [-4.65, 2.69, 11.91], [-2.33, 1.34, 13.89], [-4.65, 2.69, 14.82], [-4.65, -0.0, 16.67], [-2.33, 1.34, 18.52], [-4.65, 2.69, 19.45], [-2.33, 1.34, 21.43], [-4.63, 2.71, 22.3], [-4.37, 0.02, 24.15], [-2.7, 1.74, 26.54], [-5.54, 2.51, 26.66], [-4.65, 5.38, 6.61], [-6.98, 6.72, 7.2], [-6.97, 4.03, 9.16], [-4.65, 5.37, 10.99], [-6.98, 6.71, 11.91], [-4.65, 5.37, 13.89], [-6.98, 6.71, 14.82], [-6.98, 4.03, 16.67], [-4.65, 5.37, 18.52], [-6.98, 6.71, 19.45], [-4.65, 5.37, 21.43], [-6.97, 6.79, 22.43], [-7.14, 4.27, 24.15], [-5.11, 5.36, 26.46], [-7.47, 7.01, 26.67], [-9.31, 5.38, 6.61], [-9.3, -5.37, 7.2], [-11.63, 4.03, 9.16], [-9.3, 5.37, 10.99], [-9.3, -5.37, 11.91], [-9.3, 5.37, 13.89], [-9.3, -5.37, 14.82], [0.0, 0.0, 16.67], [-9.3, 5.37, 18.52], [-9.3, -5.37, 19.45], [-9.3, 5.37, 21.43], [-9.31, -5.37, 22.51], [-11.48, 3.95, 24.12], [-9.47, 4.83, 26.54], [-9.3, -5.38, 26.58], [-9.31, -2.68, 6.61], [-2.33, 6.72, 7.2], [-2.32, 4.03, 9.16], [-9.3, -2.69, 10.99], [-2.33, 6.71, 11.91], [-9.3, -2.69, 13.89], [-2.33, 6.71, 14.82], [-2.33, 4.03, 16.67], [-9.3, -2.69, 18.52], [-2.33, 6.71, 19.45], [-9.3, -2.69, 21.43], [-2.4, 6.68, 22.43], [-2.48, 3.93, 24.13], [-8.77, -2.56, 26.54], [-2.35, 6.14, 26.68], [-2.33, 9.4, 6.61], [-2.33, -1.34, 7.2], [-4.65, 8.06, 9.16], [-2.33, 9.4, 10.99], [-2.33, -1.34, 11.91], [-2.33, 9.4, 13.89], [-2.33, -1.34, 14.82], [-4.65, 8.06, 16.67], [-2.33, 9.4, 18.52], [-2.33, -1.34, 19.45], [-2.33, 9.4, 21.43], [-2.27, -1.39, 22.43], [-4.66, 8.05, 24.52], [-2.1, 9.0, 26.46], [-1.83, -1.08, 26.67], [-1.96, 8.9, 39.47], [-2.45, 10.45, 37.3], [-10.16, 2.04, 36.24], [-1.96, 8.9, 35.16], [-2.46, 10.45, 33.06], [-1.97, 8.91, 30.95], [-10.15, 2.06, 29.86], [-2.45, 10.44, 28.8], [-1.1, 1.48, 39.47], [-1.59, 3.03, 37.3], [-9.31, -5.38, 36.24], [-1.1, 1.48, 35.16], [-1.59, 3.03, 33.07], [-1.07, 1.47, 30.98], [-9.31, -5.38, 29.87], [-1.63, 2.98, 28.84], [-1.71, -1.28, 39.47], [-2.21, 0.28, 37.3], [-0.61, -0.08, 36.24], [-1.72, -1.28, 35.16], [-2.2, 0.27, 33.06], [-1.72, -1.28, 30.94], [-0.61, -0.07, 29.85], [-2.22, 0.33, 28.87], [-4.65, 8.05, 39.47], [-5.14, 9.6, 37.3], [-3.55, 9.25, 36.24], [-4.65, 8.05, 35.16], [-5.15, 9.6, 33.05], [-4.65, 8.05, 30.93], [-3.57, 9.28, 29.85], [-2.87, -2.47, 28.8], [-2.57, 6.14, 39.47], [-3.06, 7.7, 37.3], [-1.47, 7.34, 36.24], [-2.57, 6.14, 35.16], [-3.06, 7.7, 33.05], [-2.57, 6.15, 30.94], [-1.47, 7.35, 29.86], [-3.03, 7.75, 28.8], [-3.18, 3.39, 39.47], [-3.67, 4.94, 37.3], [-2.08, 4.59, 36.24], [-3.18, 3.38, 35.16], [-3.67, 4.95, 33.06], [-3.19, 3.42, 30.97], [-2.08, 4.59, 29.85], [-3.69, 4.96, 28.8], [-3.8, 0.63, 39.47], [-4.29, 2.18, 37.3], [-2.7, 1.83, 36.24], [-3.8, 0.63, 35.16], [-4.29, 2.18, 33.06], [-3.82, 0.6, 30.97], [-2.68, 1.83, 30.0], [-4.21, 2.14, 28.88], [-4.41, -2.13, 39.47], [-4.9, -0.57, 37.3], [-3.31, -0.93, 36.24], [-4.41, -2.13, 35.16], [-4.91, -0.58, 33.06], [-4.41, -2.14, 30.95], [-3.31, -0.93, 29.86], [-4.91, -0.62, 28.78], [-7.35, 7.2, 39.47], [-5.51, -3.33, 37.3], [-6.25, 8.4, 36.24], [-7.35, 7.2, 35.16], [-5.5, -3.33, 33.06], [-7.34, 7.2, 30.94], [-6.25, 8.38, 29.85], [-5.49, -3.32, 28.8], [-7.96, 4.45, 39.47], [-8.45, 6.0, 37.3], [-6.86, 5.65, 36.24], [-7.96, 4.44, 35.16], [-8.44, 6.01, 33.06], [-7.92, 4.44, 30.97], [-6.85, 5.65, 29.86], [-8.49, 5.97, 28.87], [-5.26, 5.29, 39.47], [-5.76, 6.85, 37.3], [-4.16, 6.5, 36.24], [-5.27, 5.29, 35.16], [-5.75, 6.85, 33.05], [-5.25, 5.3, 30.95], [-4.14, 6.5, 29.85], [-5.73, 6.8, 28.8], [-5.88, 2.54, 39.47], [-6.37, 4.09, 37.3], [-4.78, 3.74, 36.24], [-5.88, 2.54, 35.16], [-6.35, 4.09, 33.06], [-5.87, 2.53, 30.95], [-4.77, 3.73, 29.86], [-6.32, 4.11, 28.78], [-6.49, -0.22, 39.47], [-6.98, 1.34, 37.3], [-5.39, 0.98, 36.24], [-6.49, -0.22, 35.16], [-6.98, 1.34, 33.05], [-6.49, -0.22, 30.95], [-5.39, 0.97, 29.86], [-6.98, 1.34, 28.82], [-7.1, -2.98, 39.47], [-7.59, -1.42, 37.3], [-6.0, -1.77, 36.24], [-7.1, -2.98, 35.16], [-7.59, -1.41, 33.06], [-7.07, -2.99, 30.98], [-6.01, -1.77, 29.86], [-7.67, -1.46, 28.88], [-7.71, -5.73, 39.47], [-8.2, -4.18, 37.3], [-6.61, -4.53, 36.24], [-7.71, -5.73, 35.16], [-8.21, -4.17, 33.07], [-7.72, -5.69, 30.98], [-6.62, -4.52, 29.85], [-8.23, -4.12, 28.84], [-10.65, 3.6, 39.47], [-8.82, -6.93, 37.3], [-9.55, 4.8, 36.24], [-10.65, 3.6, 35.16], [-8.81, -6.93, 33.07], [-10.68, 3.58, 30.98], [-9.56, 4.81, 30.0], [-8.75, -6.93, 28.84], [-8.57, 1.69, 39.47], [-9.06, 3.24, 37.3], [-7.47, 2.89, 36.24], [-8.57, 1.69, 35.16], [-9.06, 3.24, 33.06], [-8.57, 1.7, 30.95], [-7.45, 2.91, 29.86], [-9.06, 3.33, 28.88], [-9.18, -1.07, 39.47], [-9.67, 0.49, 37.3], [-8.08, 0.13, 36.24], [-9.18, -1.07, 35.16], [-9.68, 0.5, 33.06], [-9.2, -1.03, 30.98], [-8.1, 0.15, 29.86], [-9.71, 0.53, 28.78], [-9.79, -3.82, 39.47], [-10.29, -2.27, 37.3], [-8.69, -2.62, 36.24], [-9.79, -3.82, 35.16], [-10.29, -2.27, 33.06], [-9.82, -3.84, 30.98], [-8.7, -2.63, 30.0], [-10.23, -2.28, 28.87]], "relaxed_positions_A": [[-4.65, -2.68, 6.61], [-6.98, -1.34, 7.2], [-6.97, -4.03, 9.16], [-4.65, -2.69, 10.99], [-6.98, -1.34, 11.91], [-4.65, -2.69, 13.89], [-6.98, -1.34, 14.82], [-6.98, -4.03, 16.67], [-4.65, -2.69, 18.52], [-6.98, -1.34, 19.45], [-4.65, -2.69, 21.43], [-6.97, -1.39, 22.28], [-6.99, -3.84, 24.16], [-4.42, -2.29, 26.5], [-6.67, -0.46, 26.69], [-6.98, 1.35, 6.61], [-9.3, 2.69, 7.2], [-9.3, 0.0, 9.16], [-6.98, 1.34, 10.99], [-9.3, 2.69, 11.91], [-6.98, 1.34, 13.89], [-9.3, 2.69, 14.82], [-9.3, 0.0, 16.67], [-6.98, 1.34, 18.52], [-9.3, 2.69, 19.45], [-6.98, 1.34, 21.43], [-9.35, 2.7, 22.28], [-9.44, -0.26, 24.16], [-6.98, 1.34, 24.68], [-8.7, 1.98, 26.69], [-2.33, 1.35, 6.61], [-4.65, 2.69, 7.2], [-4.65, 0.0, 9.16], [-2.33, 1.34, 10.99], [-4.65, 2.69, 11.91], [-2.33, 1.34, 13.89], [-4.65, 2.69, 14.82], [-4.65, 0.0, 16.67], [-2.33, 1.34, 18.52], [-4.65, 2.69, 19.45], [-2.33, 1.34, 21.43], [-4.62, 2.71, 22.28], [-4.37, 0.01, 24.16], [-2.71, 1.73, 26.6], [-5.57, 2.51, 26.69], [-4.65, 5.38, 6.61], [-6.98, 6.72, 7.2], [-6.97, 4.03, 9.16], [-4.65, 5.37, 10.99], [-6.98, 6.71, 11.91], [-4.65, 5.37, 13.89], [-6.98, 6.71, 14.82], [-6.98, 4.03, 16.67], [-4.65, 5.37, 18.52], [-6.98, 6.71, 19.45], [-4.65, 5.37, 21.43], [-6.97, 6.78, 22.39], [-7.13, 4.27, 24.16], [-5.11, 5.37, 26.5], [-7.44, 7.02, 26.72], [-9.31, 5.38, 6.61], [-9.3, -5.37, 7.2], [-11.63, 4.03, 9.16], [-9.3, 5.37, 10.99], [-9.3, -5.37, 11.91], [-9.3, 5.37, 13.89], [-9.3, -5.37, 14.82], [0.0, 0.0, 16.67], [-9.3, 5.37, 18.52], [-9.3, -5.37, 19.45], [-9.3, 5.37, 21.43], [-9.3, -5.37, 22.47], [-11.46, 3.94, 24.16], [-9.45, 4.84, 26.6], [-9.3, -5.38, 26.63], [-9.31, -2.68, 6.61], [-2.33, 6.72, 7.2], [-2.32, 4.03, 9.16], [-9.3, -2.69, 10.99], [-2.33, 6.71, 11.91], [-9.3, -2.69, 13.89], [-2.33, 6.71, 14.82], [-2.33, 4.03, 16.67], [-9.3, -2.69, 18.52], [-2.33, 6.71, 19.45], [-9.3, -2.69, 21.43], [-2.39, 6.68, 22.39], [-2.48, 3.92, 24.16], [-8.77, -2.55, 26.6], [-2.36, 6.15, 26.72], [-2.33, 9.4, 6.61], [-2.33, -1.34, 7.2], [-4.65, 8.06, 9.16], [-2.33, 9.4, 10.99], [-2.33, -1.34, 11.91], [-2.33, 9.4, 13.89], [-2.33, -1.34, 14.82], [-4.65, 8.06, 16.67], [-2.33, 9.4, 18.52], [-2.33, -1.34, 19.45], [-2.33, 9.4, 21.43], [-2.27, -1.38, 22.4], [-4.65, 8.05, 24.51], [-2.1, 9.0, 26.5], [-1.83, -1.1, 26.72], [-1.96, 8.9, 39.45], [-2.45, 10.46, 37.28], [-10.16, 2.05, 36.22], [-1.96, 8.9, 35.14], [-2.46, 10.46, 33.06], [-1.97, 8.91, 30.98], [-10.15, 2.06, 29.9], [-2.44, 10.43, 28.85], [-1.1, 1.48, 39.45], [-1.59, 3.04, 37.28], [-9.31, -5.37, 36.22], [-1.1, 1.48, 35.14], [-1.59, 3.03, 33.07], [-1.08, 1.47, 30.99], [-9.3, -5.38, 29.89], [-1.62, 2.99, 28.87], [-1.71, -1.28, 39.45], [-2.21, 0.28, 37.28], [-0.61, -0.07, 36.22], [-1.72, -1.28, 35.14], [-2.2, 0.27, 33.06], [-1.72, -1.27, 30.96], [-0.61, -0.08, 29.87], [-2.22, 0.33, 28.9], [-4.65, 8.05, 39.45], [-5.14, 9.61, 37.28], [-3.55, 9.26, 36.22], [-4.65, 8.05, 35.14], [-5.14, 9.61, 33.05], [-4.65, 8.05, 30.95], [-3.57, 9.28, 29.88], [-2.88, -2.48, 28.85], [-2.57, 6.15, 39.45], [-3.06, 7.7, 37.28], [-1.47, 7.35, 36.22], [-2.57, 6.15, 35.14], [-3.06, 7.7, 33.05], [-2.57, 6.15, 30.96], [-1.48, 7.35, 29.89], [-3.03, 7.75, 28.85], [-3.18, 3.39, 39.45], [-3.67, 4.94, 37.28], [-2.08, 4.59, 36.22], [-3.18, 3.39, 35.14], [-3.67, 4.95, 33.06], [-3.18, 3.41, 30.99], [-2.09, 4.59, 29.87], [-3.7, 4.95, 28.85], [-3.8, 0.63, 39.45], [-4.29, 2.19, 37.28], [-2.7, 1.84, 36.22], [-3.8, 0.63, 35.14], [-4.29, 2.19, 33.06], [-3.81, 0.61, 30.99], [-2.68, 1.84, 30.0], [-4.21, 2.15, 28.91], [-4.41, -2.12, 39.45], [-4.9, -0.57, 37.28], [-3.31, -0.92, 36.22], [-4.41, -2.12, 35.14], [-4.91, -0.58, 33.06], [-4.41, -2.13, 30.98], [-3.31, -0.93, 29.89], [-4.9, -0.62, 28.84], [-7.35, 7.21, 39.45], [-5.51, -3.32, 37.28], [-6.25, 8.41, 36.22], [-7.35, 7.21, 35.14], [-5.5, -3.33, 33.06], [-7.35, 7.21, 30.96], [-6.26, 8.38, 29.88], [-5.49, -3.3, 28.85], [-7.96, 4.45, 39.45], [-8.45, 6.0, 37.28], [-6.86, 5.65, 36.22], [-7.96, 4.45, 35.14], [-8.44, 6.01, 33.06], [-7.93, 4.45, 30.99], [-6.85, 5.65, 29.89], [-8.49, 5.97, 28.9], [-5.26, 5.3, 39.45], [-5.76, 6.85, 37.28], [-4.16, 6.5, 36.22], [-5.27, 5.3, 35.14], [-5.76, 6.85, 33.05], [-5.25, 5.3, 30.98], [-4.14, 6.5, 29.88], [-5.72, 6.8, 28.85], [-5.88, 2.54, 39.45], [-6.37, 4.1, 37.28], [-4.78, 3.74, 36.22], [-5.88, 2.54, 35.14], [-6.36, 4.09, 33.06], [-5.88, 2.53, 30.96], [-4.77, 3.73, 29.9], [-6.32, 4.12, 28.84], [-6.49, -0.22, 39.45], [-6.98, 1.34, 37.28], [-5.39, 0.99, 36.22], [-6.49, -0.22, 35.14], [-6.98, 1.34, 33.05], [-6.5, -0.21, 30.96], [-5.38, 0.96, 29.87], [-6.98, 1.34, 28.85], [-7.1, -2.97, 39.45], [-7.59, -1.42, 37.28], [-6.0, -1.77, 36.22], [-7.1, -2.97, 35.14], [-7.59, -1.41, 33.06], [-7.08, -2.98, 30.99], [-6.01, -1.77, 29.9], [-7.66, -1.46, 28.91], [-7.71, -5.73, 39.45], [-8.2, -4.17, 37.28], [-6.61, -4.53, 36.22], [-7.71, -5.73, 35.14], [-8.21, -4.17, 33.07], [-7.72, -5.7, 30.99], [-6.61, -4.52, 29.87], [-8.23, -4.13, 28.87], [-10.65, 3.6, 39.45], [-8.82, -6.93, 37.28], [-9.55, 4.8, 36.22], [-10.65, 3.6, 35.14], [-8.81, -6.93, 33.07], [-10.67, 3.59, 30.99], [-9.56, 4.82, 30.0], [-8.77, -6.93, 28.87], [-8.57, 1.69, 39.45], [-9.06, 3.25, 37.28], [-7.47, 2.9, 36.22], [-8.57, 1.69, 35.14], [-9.06, 3.24, 33.06], [-8.56, 1.7, 30.96], [-7.45, 2.91, 29.87], [-9.06, 3.33, 28.91], [-9.18, -1.06, 39.45], [-9.67, 0.49, 37.28], [-8.08, 0.14, 36.22], [-9.18, -1.06, 35.14], [-9.67, 0.5, 33.06], [-9.2, -1.04, 30.99], [-8.1, 0.15, 29.87], [-9.72, 0.52, 28.84], [-9.79, -3.82, 39.45], [-10.29, -2.26, 37.28], [-8.69, -2.62, 36.22], [-9.79, -3.82, 35.14], [-10.29, -2.26, 33.06], [-9.82, -3.83, 30.99], [-8.7, -2.64, 30.0], [-10.23, -2.28, 28.9]], "largest_force_eV_per_A": 0.022}, "notes_on_the_results": {"warnings": ["The joined cell has rearranged, moving an atom of Sb in CaMg₂Sb₂ by 1.4 Å, and another search could end elsewhere."]}, "run_times": ["structure search with the learned potential PET-MAD and D3 (257 atoms): 284 s on 16 vCPUs (AMD EPYC).", "r²SCAN+rVV10 potentials and edges of a bulk crystal in our DFT code (5 atoms): 6 s on 16 vCPUs (Intel Xeon).", "HSE06 band edges of a bulk crystal in our DFT code (5 atoms): 7 s on 16 vCPUs (AMD EPYC).", "r²SCAN+rVV10 relaxation of a slab in our DFT code, 5 runs (105 to 257 atoms): 65 to 1,645 s each on 16 vCPUs (AMD EPYC, Intel Xeon).", "r²SCAN+rVV10 single point of a slab in our DFT code, 2 runs (257 atoms): 540 to 1,146 s each on 60 vCPUs (Intel Xeon).", "r²SCAN+rVV10 single point of a slab in our DFT code, 3 runs (105 to 152 atoms): 235 to 306 s each on 16 vCPUs (AMD EPYC, Intel Xeon)."]}